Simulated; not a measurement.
{"formula": "Cs2YP2S7", "space_group": "C2", "property": "orbital make-up of the electronic states", "method": {"name": "r²SCAN+rVV10, with Löwdin's projections of the states", "program": "our DFT code", "known_error": "In our tests on 61 crystals, our DFT code and VASP agreed within 0.05 eV on a centre and 1 point on a share nine times in ten, but another choice of orbitals often changes a share by 10 to 60% of itself, and typically moves a centre by 0.1 eV, or by 0.3 for an early metal's d and 0.7 for a metal's p."}, "notes": ["Our DFT code projects the states on free atoms' orbitals, made orthogonal by Löwdin's method, and our own script averages over energy, so counts and shares are approximate.", "A shell's centre is the mean energy of the middle 80% of its filled states, over all its element's atoms, and its marks are the means around their 10% and 90% points. Its count includes its share of the bonds, so a formally empty shell has one too.", "Energies are from the valence-band top, and states are counted down to −17 eV. A shell may have gaps between its marks, so its centre is a mean and needn't be a level. Weight in a distant band can pull a mark far out, and the centre too.", "The shares of the highest filled and the lowest empty state are means over any states that are degenerate with them. Those within 0.3 eV can differ, since a flatter band nearby can outweigh that state.", "The rest of the states lies in shells that aren't named, such as most elements' outer s, or in no orbital, as between the atoms. Most metals' empty p shells aren't projected on, so their neighbours' counts and shares take in part of that weight.", "The empty d shell of Cs isn't projected on, so the other atoms' shares take in part of that weight.", "The d shell of Y is wide enough to take in part of the neighbours' states, so its weight in the filled states can be too high.", "These states are calculated without spin–orbit coupling, which would split Cs 5p.", "The remaining notes are on the crystal's structure and ground state.", "The gap in r²SCAN+rVV10 is typically 20 to 30% too narrow, by our tests."], "values": {"filled_shells": {"Cs 5p": {"electrons_per_atom": 6.0, "centre_eV": -7.39, "lower_mark_eV": -8.0, "upper_mark_eV": -6.7}, "Y 4d": {"electrons_per_atom": 1.7, "centre_eV": null, "lower_mark_eV": null, "upper_mark_eV": -0.8}, "P 3p": {"electrons_per_atom": 2.9, "centre_eV": null, "lower_mark_eV": null, "upper_mark_eV": -3.4}, "S 3p": {"electrons_per_atom": 4.7, "centre_eV": -2.11, "lower_mark_eV": -5.6, "upper_mark_eV": -0.5}}, "shares_within_0.3_eV_of_the_valence_band_top_percent": {"S 3p": 95, "Y 4d": 1, "P 3p": 1, "the rest": 3}, "shares_within_0.3_eV_of_the_conduction_band_bottom_percent": {"S 3p": 32, "Y 4d": 30, "P 3p": 5, "the rest": 33}, "shares_of_the_highest_filled_state_percent": {"S 3p": 98, "the rest": 2}, "shares_of_the_lowest_empty_state_percent": {"S 3p": 32, "Y 4d": 30, "P 3p": 5, "the rest": 33}}, "structure": {"cell": {"a": 20.609, "b": 6.859, "c": 9.673, "beta": 110.07}, "sites": [["Cs", "4c", 0.0285, 0, 0.2645], ["Cs", "4c", 0.206, 0.4941, 0.3489], ["Y", "4c", 0.1554, 0.5184, 0.8428], ["P", "4c", 0.0508, 0.5004, 0.4836], ["P", "4c", 0.1644, 0.979, 0.0452], ["S", "4c", 0.0268, 0.498, 0.2657], ["S", "4c", 0.101, 0.7436, 0.5906], ["S", "4c", 0.1027, 0.2653, 0.5979], ["S", "4c", 0.1004, 0.7451, 0.0184], ["S", "4c", 0.1079, 0.2294, -0.0026], ["S", "4c", 0.2235, 0.9224, 0.917], ["S", "4c", 0.2325, 0.9921, 0.2573]], "relaxed_in": "r²SCAN+rVV10", "starting_structure": "a guess, made by putting other elements into another crystal's structure, and relaxing or resizing it with learned potentials"}, "ground_state": {"method": "r²SCAN+rVV10", "program": "our DFT code", "energy_above_hull_meV_per_atom": 0, "magnetic_order": "none"}, "notes_on_the_results": {"notes": ["Part of Y 4d lies far down, among the s bands, which pull its lower mark down to −11.6 eV, and can pull its centre too, which comes out at −3.20 eV, so neither is given as a value.", "Part of P 3p lies far down, among the s bands, which pull its lower mark down to −12.7 eV, and can pull its centre too, which comes out at −7.30 eV, so neither is given as a value.", "The highest energy at which Cs 5p holds most of the states is −6.74 eV, and the next band begins 1.35 eV above that."]}, "run_times": {"this_property": ["Our DFT code, r²SCAN+rVV10 single point with density of states (24 atoms, 48 k-points, 486-point k-mesh for the density of states): 4.8 min on 16 vCPUs (Intel Xeon)."]}}